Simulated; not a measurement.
{"series": "Competing phases: a (111) superlattice of perovskite SrTiO₃ and SrSnO₃, stress-free", "what_changes": "the number of planes of each", "about": "These values are gathered from the members' own records, and the series may have further members that aren't given here. A pair of members is compared in the methods that have both. The methods disagree on it if two put it in opposite orders, each by more than any stated margin, and it's otherwise too close to tell if one is within that margin. Signs are counted likewise. A percentage is null where the mean size is within the margin. Agreement between methods doesn't show that they're right.", "quantities": [{"quantity": "its energy over the compounds into which it could split, in meV per formula unit", "methods_and_checks": ["DFT in VASP at 0 K, in small ordered cells, from structures that the learned potential PET-MAD proposed. Each functional has its own relaxations, but for HSE06, which is on the r²SCAN+rVV10 structures. For such cells it has no check against measurements."], "members": [{"member": "3 and 1", "r²SCAN+rVV10": 34.6, "PBEsol": 38.7, "LDA": 37.8, "HSE06": 41.8}, {"member": "1 and 1", "r²SCAN+rVV10": 37.2, "PBEsol": 43.0, "LDA": 42.3, "HSE06": 42.7}, {"member": "2 and 2", "r²SCAN+rVV10": 48.4, "PBEsol": 52.8, "LDA": 51.7, "HSE06": 57.2}], "agreement": {"margin": 1.5, "all methods": {"on_each_member's_sign": {"agree": 3, "disagree": 0}, "on_each_pair's_order": {"agree": 2, "disagree": 0, "too_close_to_tell": 1}}, "PBEsol against r²SCAN+rVV10": {"on_each_member's_sign": {"agree": 3, "disagree": 0}, "on_each_pair's_order": {"agree": 3, "disagree": 0}, "mean_difference": 4.77, "mean_absolute_difference_as_percent_of_the_mean_size": 11.9, "mean_absolute_difference_in_changes_between_members_as_percent_of_their_mean_size": 12.3}, "LDA against r²SCAN+rVV10": {"on_each_member's_sign": {"agree": 3, "disagree": 0}, "on_each_pair's_order": {"agree": 3, "disagree": 0}, "mean_difference": 3.87, "mean_absolute_difference_as_percent_of_the_mean_size": 9.7, "mean_absolute_difference_in_changes_between_members_as_percent_of_their_mean_size": 13.8}, "HSE06 against r²SCAN+rVV10": {"on_each_member's_sign": {"agree": 3, "disagree": 0}, "on_each_pair's_order": {"agree": 2, "disagree": 0, "too_close_to_tell": 1}, "mean_difference": 7.17, "mean_absolute_difference_as_percent_of_the_mean_size": 17.9, "mean_absolute_difference_in_changes_between_members_as_percent_of_their_mean_size": 23.9}}}]}